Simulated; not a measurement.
{"material": "amorphous Al₄₁Si₃₅La₂₄ oxynitride with 34% N", "family": "silicate, aluminate and oxynitride glasses", "design": {"Al": 41, "Mg": 0, "Sr": 0, "La": 24, "Y": 0, "Sc": 0, "Ta": 0, "Ti": 0, "nitrogen": 34}, "nominal_atomic_percent": {"Al": 16.86, "Si": 14.39, "La": 9.87, "O": 38.86, "N": 20.02}, "method": "One small cell of this glass, which a learned potential quenched from the melt. r²SCAN in the DFT code relaxed the atoms without spin, in a cell whose volume the potential had set, and HSE06 was run on the result. A gap lies between a cell's highest filled and lowest empty levels at Γ, so tail and defect states count. The formation energy is from the elements' crystals and O₂ and N₂ molecules, with no correction. The quench is many orders of magnitude faster than any real melt's, and the glass has no hydrogen or pores, so a deposited film may be denser or lighter. This composition may crystallise, unmix or lose nitrogen when it is really melted.", "check_against_measurements": "None of these values has been checked against measurements.", "atoms_in_the_cell": {"Al": 13, "La": 7, "N": 16, "O": 30, "Si": 12}, "shows_crystalline_order": false, "formation_energy_ev_per_atom": -2.493, "r2scan_gap_ev": 2.577, "hse06_gap_ev": 3.977, "relaxation": {"converged": true, "steps": 7, "energy_change_ev": -0.119, "largest_force_left_ev_per_angstrom": 0.057}, "structure_from_the_learned_potential": {"cubic_cell_side_angstrom": 10.068, "positions_angstrom": {"Al": [[0.392, 6.863, 2.389], [1.221, 1.104, 1.658], [6.601, 3.323, 1.167], [8.569, 4.707, 3.041], [4.899, 8.482, 7.993], [0.63, 9.585, 4.177], [5.958, 9.344, 5.271], [3.985, 2.242, 1.545], [0.342, 6.176, 5.05], [6.104, 10.057, 0.527], [0.565, 5.946, 9.624], [9.013, 3.981, 5.906], [3.599, 0.816, 4.073]], "La": [[4.621, 1.644, 8.112], [1.931, 8.767, 7.022], [3.011, 5.182, 6.754], [1.201, 2.817, 4.249], [3.612, 5.576, 1.767], [8.819, 2.653, 9.237], [7.795, 1.329, 3.043]], "N": [[6.633, 7.61, 5.382], [1.509, 9.602, 0.693], [10.033, 0.81, 3.015], [7.542, 6.234, 2.921], [6.634, 8.81, 1.839], [5.369, 3.247, 2.525], [3.518, 3.555, 0.358], [4.946, 6.896, 3.243], [5.849, 4.808, 5.022], [8.784, 5.889, 5.799], [4.975, 9.736, 3.756], [4.384, 0.698, 0.591], [2.683, 1.657, 2.668], [6.777, 5.924, 7.65], [9.289, 7.706, 1.275], [6.303, 9.273, 8.944]], "O": [[0.923, 2.438, 0.338], [0.704, 7.633, 9.044], [8.345, 8.11, 7.51], [8.656, 3.416, 4.229], [0.792, 4.429, 5.786], [1.529, 4.655, 8.881], [4.343, 2.267, 4.937], [9.077, 9.667, 9.584], [6.714, 4.099, 9.662], [2.466, 2.322, 8.177], [9.622, 2.146, 6.17], [6.988, 1.588, 0.622], [9.007, 5.238, 9.295], [0.179, 5.354, 3.331], [3.869, 8.301, 1.405], [3.442, 9.191, 8.883], [9.834, 9.653, 5.774], [3.923, 7.118, 7.499], [6.962, 6.65, 0.254], [7.61, 3.518, 6.963], [0.637, 7.832, 3.829], [7.402, 0.493, 5.266], [1.424, 6.145, 1.13], [8.274, 3.573, 1.692], [4.867, 9.693, 6.648], [2.174, 0.126, 4.922], [8.159, 0.717, 7.679], [3.321, 4.455, 3.953], [4.981, 3.798, 7.33], [1.615, 6.876, 6.035]], "Si": [[6.308, 4.511, 6.718], [2.151, 3.228, 9.515], [7.373, 5.548, 9.213], [3.225, 9.499, 0.427], [5.082, 8.469, 2.629], [7.612, 7.385, 1.607], [7.895, 9.331, 8.463], [8.78, 0.759, 6.156], [6.278, 6.394, 4.166], [4.774, 3.659, 4.125], [7.707, 6.927, 6.538], [0.151, 8.661, 0.171]]}}, "structure_relaxed_by_dft": {"cubic_cell_side_angstrom": 10.068, "positions_angstrom": {"Al": [[0.394, 6.838, 2.397], [1.209, 1.043, 1.661], [6.613, 3.345, 1.171], [8.538, 4.717, 3.066], [4.92, 8.458, 7.996], [0.643, 9.569, 4.192], [5.968, 9.357, 5.28], [3.963, 2.282, 1.537], [0.34, 6.168, 5.068], [6.118, 0.007, 0.503], [0.521, 5.936, 9.655], [9.016, 3.963, 5.913], [3.604, 0.815, 4.052]], "La": [[4.633, 1.643, 8.12], [1.997, 8.758, 7.012], [2.975, 5.141, 6.807], [1.189, 2.867, 4.151], [3.671, 5.629, 1.738], [8.833, 2.703, 9.218], [7.776, 1.306, 3.06]], "N": [[6.658, 7.63, 5.386], [1.537, 9.572, 0.679], [10.025, 0.781, 3.017], [7.521, 6.24, 2.929], [6.662, 8.841, 1.837], [5.363, 3.258, 2.499], [3.441, 3.595, 0.374], [4.949, 6.95, 3.266], [5.844, 4.829, 5.011], [8.779, 5.862, 5.813], [5.028, 9.796, 3.748], [4.4, 0.753, 0.546], [2.673, 1.623, 2.639], [6.744, 5.942, 7.642], [9.303, 7.659, 1.255], [6.324, 9.257, 8.945]], "O": [[0.883, 2.37, 0.327], [0.719, 7.601, 9.036], [8.364, 8.096, 7.516], [8.608, 3.415, 4.24], [0.797, 4.412, 5.773], [1.385, 4.574, 8.889], [4.313, 2.299, 4.907], [9.095, 9.622, 9.598], [6.688, 4.112, 9.662], [2.476, 2.31, 8.2], [9.625, 2.156, 6.188], [7.014, 1.615, 0.575], [8.954, 5.253, 9.312], [0.156, 5.341, 3.34], [3.908, 8.364, 1.419], [3.488, 9.19, 8.887], [9.861, 9.654, 5.793], [3.906, 7.108, 7.5], [6.932, 6.656, 0.269], [7.597, 3.528, 6.977], [0.636, 7.811, 3.835], [7.435, 0.495, 5.283], [1.432, 6.131, 1.138], [8.282, 3.587, 1.694], [4.871, 9.679, 6.655], [2.206, 0.08, 4.91], [8.196, 0.698, 7.698], [3.316, 4.471, 3.899], [4.97, 3.811, 7.329], [1.62, 6.854, 6.063]], "Si": [[6.289, 4.517, 6.708], [2.104, 3.205, 9.531], [7.328, 5.57, 9.211], [3.258, 9.521, 0.415], [5.115, 8.506, 2.644], [7.614, 7.395, 1.617], [7.919, 9.313, 8.472], [8.807, 0.758, 6.171], [6.271, 6.419, 4.176], [4.765, 3.68, 4.1], [7.716, 6.923, 6.536], [0.182, 8.623, 0.166]]}}, "run_times": ["a learned potential's quench at 7 K/ps in LAMMPS, 4 melts to a run, 4 runs (399 to 401 atoms): 3,296 to 3,899 s each on 4 vCPUs (AMD EPYC, Intel Xeon).", "a learned potential's quench of 6 small cells in LAMMPS (80 atoms): 234 s on 4 vCPUs (AMD EPYC).", "r²SCAN relaxation, 6 runs (78 to 80 atoms): 48 to 81 s each on 16 vCPUs (AMD EPYC, Intel Xeon).", "r²SCAN single point, 6 runs (78 to 80 atoms): 6 to 11 s each on 16 vCPUs (AMD EPYC, Intel Xeon).", "HSE06 single point, 6 runs (78 to 80 atoms): 14 to 23 s each on 16 vCPUs (AMD EPYC)."]}